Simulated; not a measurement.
{"material": "RhBe", "structure_type": "space group Pm-3m", "space_group": "Pm-3m (221)", "method": "Plane-wave PAW DFT, on a perfect, fully ordered crystal. r²SCAN, PBEsol and RPBE each relaxed it at 0 K within its space group, and searched its primitive cell for a lower electronic or magnetic state. Each keeps its own lattice. The main method is r²SCAN, whose lattice and moments any further method takes, with no such search. Spin–orbit coupling is left out unless it's named. The values are thermal means at 295 K over the interpolated bands' Fermi surface, of both spins. ρλ is the resistivity times the mean free path if every state has the same path, and at equal specularity and reflection a lower one usually means that walls and grain boundaries cost less. Its mean is that of the mean conductivity. The ballistic conductance is per area of the named plane. Sheets are counted in the double-zone scheme where the space group sticks bands together. A separate HSE06 run did search for a lower state, and the doubts give its result. These values have no lab check of their own.", "conventional_cell_by_method": {"r²SCAN": {"a_A": 2.7649}, "PBEsol": {"a_A": 2.7529}, "RPBE": {"a_A": 2.7981}}, "primitive_cell_in_r²SCAN": {"vectors_A": [[2.7649, 0.0, 0.0], [0.0, 2.7649, 0.0], [0.0, 0.0, 2.7649]], "fractional_sites": [["Rh", 0.0, 0.0, 0.0], ["Be", 0.5, 0.5, 0.5]]}, "by_method": {"r²SCAN": {"rho_lambda_1e-16_ohm_m2": 5.48, "ballistic_conductance_1e15_S_m2": {"(001)": 1.35, "(110)": 1.37, "(111)": 1.39, "mean over all planes": 1.37}, "area_of_both_spins_per_A2": 55.8, "mean_speed_1e5_m_s": 8.68, "states_per_eV_and_atom": 0.628}, "PBEsol": {"rho_lambda_1e-16_ohm_m2": 5.23, "ballistic_conductance_1e15_S_m2": {"(001)": 1.41, "(110)": 1.44, "(111)": 1.45, "mean over all planes": 1.43}, "area_of_both_spins_per_A2": 58.4, "mean_speed_1e5_m_s": 8.11, "states_per_eV_and_atom": 0.706}, "RPBE": {"rho_lambda_1e-16_ohm_m2": 5.51, "ballistic_conductance_1e15_S_m2": {"(001)": 1.34, "(110)": 1.37, "(111)": 1.38, "mean over all planes": 1.36}, "area_of_both_spins_per_A2": 55.5, "mean_speed_1e5_m_s": 7.86, "states_per_eV_and_atom": 0.729}, "r²SCAN with spin–orbit coupling": {"rho_lambda_1e-16_ohm_m2": 5.44, "ballistic_conductance_1e15_S_m2": {"(001)": 1.36, "(110)": 1.38, "(111)": 1.39, "mean over all planes": 1.38}, "area_of_both_spins_per_A2": 56.2, "mean_speed_1e5_m_s": 8.47, "states_per_eV_and_atom": 0.671}, "LAK": {"rho_lambda_1e-16_ohm_m2": 5.64, "ballistic_conductance_1e15_S_m2": {"(001)": 1.31, "(110)": 1.33, "(111)": 1.35, "mean over all planes": 1.33}, "area_of_both_spins_per_A2": 54.2, "mean_speed_1e5_m_s": 8.9, "states_per_eV_and_atom": 0.584}, "TASK": {"rho_lambda_1e-16_ohm_m2": 5.54, "ballistic_conductance_1e15_S_m2": {"(001)": 1.34, "(110)": 1.36, "(111)": 1.37, "mean over all planes": 1.35}, "area_of_both_spins_per_A2": 55.1, "mean_speed_1e5_m_s": 9.35, "states_per_eV_and_atom": 0.568}, "HSE06": {"rho_lambda_1e-16_ohm_m2": 6.23, "ballistic_conductance_1e15_S_m2": {"(001)": 1.19, "(110)": 1.2, "(111)": 1.21, "mean over all planes": 1.2}, "area_of_both_spins_per_A2": 49.0, "mean_speed_1e5_m_s": 11.4, "states_per_eV_and_atom": 0.282}}, "mean_rho_lambda": {"range_across_methods_as_percent_of_their_mean": 18.0, "over_copper's_in_the_same_functional": {"r²SCAN": 0.834, "PBEsol": 0.802, "RPBE": 0.796, "r²SCAN with spin–orbit coupling": 0.827, "LAK": 0.855, "TASK": 0.844, "HSE06": 0.947}}, "sheets_in_r²SCAN_at_0_K_with_at_least_1_percent_of_the_area": [{"copies": 1, "form": "closed, around holes", "percent_of_the_area": 47.0, "mean_speed_1e5_m_s": 10.6}, {"copies": 1, "form": "closed, around holes", "percent_of_the_area": 29.0, "mean_speed_1e5_m_s": 9.0}, {"copies": 1, "form": "closed, around holes", "percent_of_the_area": 8.2, "mean_speed_1e5_m_s": 9.13}, {"copies": 3, "form": "closed, around holes", "percent_of_the_area": 15.0, "mean_speed_1e5_m_s": 1.88}], "percent_of_the_projected_states_within_0.1_eV_of_the_Fermi_level_in_r²SCAN": {"Rh s": 4, "Rh p": 3, "Rh d": 83, "Be s": 5, "Be p": 5}, "notes_on_the_results": {"doubts": ["In HSE06 the program warned of a possible lower state, with a gap or unpaired spins, though true metals can get that warning too. A search of the primitive cell found none."]}, "run_times": ["r²SCAN relaxation of the crystal, with a search for lower electronic states, in the DFT code (2 atoms): 21 s on 32 vCPUs (AMD EPYC 9755).", "PBEsol relaxation of the crystal, with a search for lower electronic states, in the DFT code (2 atoms): 12 s on 32 vCPUs (AMD EPYC).", "RPBE relaxation of the crystal, with a search for lower electronic states, in the DFT code (2 atoms): 20 s on 32 vCPUs (AMD EPYC 9755).", "r²SCAN Fermi surface, in the DFT code (2 atoms): 6 s on 16 vCPUs (AMD EPYC).", "PBEsol Fermi surface, in the DFT code (2 atoms): 4 s on 16 vCPUs (AMD EPYC).", "RPBE Fermi surface, in the DFT code (2 atoms): 4 s on 16 vCPUs (Intel Xeon 6975P-C).", "r²SCAN with spin–orbit coupling Fermi surface, in the DFT code (2 atoms): 9 s on 16 vCPUs (Intel Xeon).", "LAK Fermi surface, in the DFT code (2 atoms): 7 s on 16 vCPUs (Intel Xeon).", "TASK Fermi surface, in the DFT code (2 atoms): 6 s on 16 vCPUs (Intel Xeon).", "HSE06 Fermi surface, in the DFT code (2 atoms): 6 s on 16 vCPUs (AMD EPYC).", "HSE06 Fermi surface after a search for lower electronic states, in the DFT code (2 atoms): 77 s on 16 vCPUs (Intel Xeon)."]}